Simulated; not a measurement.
{"property": "local vibrational modes of a defect", "host": "wurtzite GaN", "formula": "GaN", "defect": "O on a site of N paired with an interstitial F", "symbol": "O_N–F_i", "charge": "0", "space_group_of_the_host": "P6_3mc", "series": ["Local modes of an interstitial F paired with another defect, in wurtzite GaN", "Local modes of O_N–F_i in wurtzite GaN, by charge", "Local modes of O_N–F_i(0) across hosts"], "method": "Every value is calculated by DFT, and not measured, in the plane-wave PAW program VASP 6.6.1, and is in the meta-GGA r²SCAN unless it's under another method's name. The cell has 156 sites, on the lattice of r²SCAN in our DFT code, with one mean-value k-point, a cutoff of 500 eV and the PAW files F_GW_new, Ga_d_GW, N_GW_new and O_GW_new. Each run began with a rough one in PBEsol. The form and spin that it starts from were the lowest at this charge in HSE06, in a search of many sites, shapes and spins in our DFT code, on an earlier build, in which this charge is stable for some Fermi levels. That leaves out states whose carrier spreads into the host's bands. Such a search misses a lower form in about 4% of cases. r²SCAN relaxed that start, and moved each light atom (O#1 and F#2) by ±0.02 Å along three axes. The other force constants began as the perfect supercell's in r²SCAN, with guessed springs for new bonds. Those that a local mode needs were then calculated, by further moves along it, until at least 95% of it lay along calculated moves. That analysis is by our own code. To compare methods, r²SCAN, the screened hybrid HSE06 and the GGAs PBEsol and RPBE were each set to relax the defect in a cell of 72 sites with one k-point, and to move it there along the highest of those modes, up to three (only the highest of a degenerate set), allowing for a small change in their shape. All keep that one lattice. Each method's own would change its values. There is no dispersion term, spin–orbit coupling, temperature or zero-point expansion of the lattice.", "lab_check": "For modes of heavier atoms, r²SCAN passed a check against 45 measured lines in semiconductors, with none in an oxide. It found no mode for one. Its harmonic values of the rest were 2.0% off on average and 9% at worst, and its changes between defects in one host were 8% off, with the right sign in 269 of the 270 that were over 3%. HSE06 was about 2% off, and PBEsol and RPBE 3 to 4% too low. Over both H and heavier atoms, 45 isotope shifts were 4.6% off. Most of the measured lines were read in abstracts, reviews and tables, and no mode in a gap of the host's bands was among them.", "known_error": "Most defects' modes in such crystals differ by under 3% between this cell and a smaller one. But among those for which the smaller was given up, as here, they differed by up to 15%, and no cell larger than this one was tried. Harder PAW files at 950 eV changed 115 defects' modes by 0.5% on average and 7% at most. Moving every atom changed three defects' by at most 0.2%. A mode near a band's edge can count as local in one cell and not in another, and one can be missed if it's weakly localised, above all in a gap, or if it lies mostly on a displaced neighbour. Under 1,000 cm⁻¹ HSE06's values, which come from its forces, are now and then rough. ", "definitions": "A local mode here lies outside the perfect crystal's phonon bands (over 1% above their top, or in a gap and 2.5% clear of them), and has at least 30% of its kinetic energy on the light atoms and their neighbours. The defect's other atoms may have modes of their own, which are given apart, and only where they were calculated and lie over 2% above the bands. The point group is that of the atoms within about 3 Å of the defect, to 0.05 Å. Modes that it makes degenerate are given as one, at their mean, since the cell's shape and its k-points can split them, and can lower the point group too. Wavenumbers are harmonic unless they're called anharmonic, and are for each element's commonest isotope. Whether a mode shows in infrared absorption or Raman scattering isn't calculated. A light atom's force constants and own wavenumbers are with every other atom held, along its three principal axes, and aren't lines of a spectrum. Its quartiles are those of the wavenumbers among which its kinetic energy along that axis is shared once all atoms move. Inside the host's bands these are rough, since they rest mostly on the perfect crystal's force constants, and are no sharp lines. A small v is a vacancy.", "notes": ["A smaller cell, of 72 sites, was tried first and given up. A light atom's bond came out 1.1% off the search's."], "structure_in_r²SCAN": {"shape": "One O lies 0.33 Å from a 4-fold site of N, with 3 Ga at 1.87 to 2.00 Å and 1 F at 2.21 Å. One F lies between the sites, with 5 Ga at 1.91 to 2.45 Å, 1 O at 2.21 Å and 4 N at 2.35 to 2.44 Å. Those two atoms are 2.21 Å apart.", "point_group": "Cs", "atoms_Å": {"O#1": "0.000 0.000 0.000", "F#2": "1.517 -0.871 -1.357", "Ga#3": "-1.575 0.908 0.436", "Ga#4": "0.188 -0.106 -2.494", "Ga#5": "0.155 -1.954 0.372", "Ga#6": "1.772 0.840 0.373", "Ga#7": "1.716 -2.808 -2.224", "Ga#8": "3.295 -0.077 -2.223", "N#9": "1.738 -2.920 -0.233", "N#10": "3.405 -0.040 -0.230"}, "largest_force_left_eV/Å": 0.009}, "electrons_in_r²SCAN": {"net_spin_μB": 0, "least_gap_within_one_spin_at_the_k_point_eV": 3.17, "energies_of_other_net_spins_above_it_unrelaxed_with_72_sites_and_one_k_point_eV": {"2 μB": 3.52}}, "top_of_the_host's_phonon_bands_in_r²SCAN": "742 cm⁻¹, from the force constants of a perfect cell of 156 sites. Those lack the long-range field of the longest longitudinal optical waves, which may lie higher, or in a gap. Without that field a gap among the optical bands can also close, and a mode in it then isn't listed.", "local_modes": [{"r²SCAN_wavenumber_cm⁻¹": 785, "degeneracy": 1, "lies": "6% above the host's phonon bands, but so near them that the longest longitudinal optical waves, which the cell lacks, may reach it", "motion": "It's mostly a motion of other atoms, with under a tenth of its kinetic energy on O#1 and F#2.", "shares_of_its_kinetic_energy": {"N#9": 0.42, "N#10": 0.39, "F#2": 0.07}, "moves_for_a_longest_of_1": {"O#1": "-0.14 0.08 0.03", "F#2": "-0.20 0.13 -0.27", "N#9": "0.02 -0.94 0.35", "N#10": "0.78 0.44 0.34"}, "changes_of_bonds_with_those_moves": {"O#1–Ga#3": -0.19, "O#1–F#2": 0.13, "F#2–Ga#4": -0.4, "F#2–N#9": 1.25, "F#2–N#10": 1.19}, "by_method_with_72_sites_and_one_k_point_cm⁻¹": {"r²SCAN": 786, "HSE06": 772, "PBEsol": 758, "RPBE": 780}, "methods'_range_as_%_of_their_mean": 3.6}, {"r²SCAN_wavenumber_cm⁻¹": 766, "degeneracy": 1, "lies": "3% above the host's phonon bands, but so near them that the longest longitudinal optical waves, which the cell lacks, may reach it", "motion": "It's mostly a motion of other atoms, with under a tenth of its kinetic energy on O#1 and F#2.", "shares_of_its_kinetic_energy": {"N#10": 0.38, "N#9": 0.34, "F#2": 0.05}, "moves_for_a_longest_of_1": {"F#2": "-0.16 -0.27 -0.01", "N#9": "-0.06 0.88 -0.36", "N#10": "0.83 0.41 0.37"}, "changes_of_bonds_with_those_moves": {"F#2–Ga#7": -0.24, "F#2–Ga#8": 0.24, "F#2–N#9": -1.17, "F#2–N#10": 1.22}, "by_method_with_72_sites_and_one_k_point_cm⁻¹": {"r²SCAN": 769, "HSE06": 752, "PBEsol": 742, "RPBE": 764}, "methods'_range_as_%_of_their_mean": 3.5}, {"r²SCAN_wavenumber_cm⁻¹": 456, "degeneracy": 1, "lies": "in the gap between the host's phonon bands, from 342 to 538 cm⁻¹", "motion": "It mainly stretches Ga#4–F#2.", "shares_of_its_kinetic_energy": {"F#2": 0.63, "Ga#4": 0.07, "O#1": 0.04, "N#9": 0.03, "N#10": 0.03}, "moves_for_a_longest_of_1": {"O#1": "0.13 -0.09 0.21", "F#2": "0.69 -0.41 0.59", "Ga#4": "-0.10 0.06 -0.14", "Ga#7": "-0.02 -0.03 -0.04", "Ga#8": "0.02 0.03 -0.04", "N#9": "0.00 -0.19 0.14", "N#10": "0.16 0.09 0.15"}, "changes_of_bonds_with_those_moves": {"O#1–Ga#3": 0.13, "O#1–Ga#5": -0.16, "O#1–Ga#6": -0.14, "O#1–F#2": 0.28, "F#2–Ga#4": 1.17, "F#2–Ga#7": -0.15, "F#2–Ga#8": -0.14, "F#2–N#9": -0.47, "F#2–N#10": -0.46}, "direction_of_F#2's_move": "54° from the c axis", "isotopes_in_r²SCAN": [{"change": "¹⁸O in place of ¹⁶O at O#1", "wavenumber_cm⁻¹": 456, "shift_cm⁻¹": -0.8}], "by_method_with_72_sites_and_one_k_point_cm⁻¹": {"r²SCAN": 454, "HSE06": 451, "PBEsol": 432, "RPBE": 431}, "methods'_range_as_%_of_their_mean": 5.1}, {"r²SCAN_wavenumber_cm⁻¹": 433, "degeneracy": 1, "lies": "in the gap between the host's phonon bands, from 342 to 538 cm⁻¹", "shares_of_its_kinetic_energy": {"O#1": 0.8, "Ga#5": 0.04, "Ga#6": 0.04, "F#2": 0.03}, "moves_for_a_longest_of_1": {"O#1": "0.50 0.87 0.00", "F#2": "0.09 0.14 0.01", "Ga#3": "-0.03 -0.06 0.00", "Ga#5": "-0.03 -0.10 0.02", "Ga#6": "-0.06 -0.07 -0.02", "N#9": "-0.04 0.03 -0.03", "N#10": "0.05 -0.02 0.03"}, "changes_of_bonds_with_those_moves": {"O#1–Ga#5": 0.91, "O#1–Ga#6": -0.9, "F#2–Ga#7": 0.12, "F#2–Ga#8": -0.12}, "direction_of_O#1's_move": "90° from the c axis", "isotopes_in_r²SCAN": [{"change": "¹⁸O in place of ¹⁶O at O#1", "wavenumber_cm⁻¹": 413, "shift_cm⁻¹": -19.7}]}, {"r²SCAN_wavenumber_cm⁻¹": 382, "degeneracy": 1, "lies": "in the gap between the host's phonon bands, from 342 to 538 cm⁻¹", "motion": "It's shared by O#1 and F#2.", "shares_of_its_kinetic_energy": {"F#2": 0.37, "O#1": 0.35, "Ga#3": 0.06, "Ga#6": 0.04, "Ga#5": 0.04, "Ga#4": 0.03}, "moves_for_a_longest_of_1": {"O#1": "0.50 -0.28 0.82", "F#2": "0.44 -0.21 -0.81", "Ga#3": "-0.17 0.10 -0.01", "Ga#4": "0.04 -0.03 0.13", "Ga#5": "0.00 0.08 -0.14", "Ga#6": "-0.07 -0.04 -0.14", "Ga#7": "-0.02 0.05 0.06", "Ga#8": "-0.06 -0.01 0.06", "N#9": "-0.03 0.05 0.00", "N#10": "-0.06 0.00 0.01"}, "changes_of_bonds_with_those_moves": {"O#1–Ga#3": 0.55, "O#1–Ga#5": -0.57, "O#1–Ga#6": -0.58, "O#1–F#2": 0.93, "F#2–Ga#4": -0.21, "F#2–Ga#7": -0.64, "F#2–Ga#8": -0.69, "F#2–N#9": 0.11}, "direction_of_F#2's_move": "31° from the c axis", "isotopes_in_r²SCAN": [{"change": "¹⁸O in place of ¹⁶O at O#1", "wavenumber_cm⁻¹": 375, "shift_cm⁻¹": -7.5}]}], "light_atoms_in_r²SCAN": [{"atom": "O#1", "neighbours_Å": {"Ga#3": 1.869, "Ga#5": 1.995, "Ga#6": 1.996, "F#2": 2.214}, "principal_axes": [{"axis": "-0.83 0.48 0.28", "force_constant_eV/Å²": 26.1, "own_wavenumber_cm⁻¹": 667, "quartiles_cm⁻¹": [680, 720, 740]}, {"axis": "0.50 0.87 -0.01", "force_constant_eV/Å²": 11.0, "own_wavenumber_cm⁻¹": 432, "quartiles_cm⁻¹": [430, 430, 430]}, {"axis": "0.25 -0.14 0.96", "force_constant_eV/Å²": 5.45, "own_wavenumber_cm⁻¹": 304, "quartiles_cm⁻¹": [180, 250, 380]}]}, {"atom": "F#2", "neighbours_Å": {"Ga#4": 1.909, "Ga#7": 2.131, "Ga#8": 2.132, "O#1": 2.214, "N#9": 2.348, "N#10": 2.351}, "principal_axes": [{"axis": "-0.65 0.38 -0.66", "force_constant_eV/Å²": 17.3, "own_wavenumber_cm⁻¹": 498, "quartiles_cm⁻¹": [460, 460, 460]}, {"axis": "0.76 0.22 -0.61", "force_constant_eV/Å²": 10.7, "own_wavenumber_cm⁻¹": 391, "quartiles_cm⁻¹": [250, 340, 380]}, {"axis": "0.09 0.90 0.44", "force_constant_eV/Å²": 10.4, "own_wavenumber_cm⁻¹": 387, "quartiles_cm⁻¹": [290, 340, 380]}]}], "bonds_by_method_with_72_sites_and_one_k_point_Å": {"O#1–Ga#3": {"r²SCAN": 1.871, "HSE06": 1.85, "PBEsol": 1.87, "RPBE": 1.88}, "F#2–Ga#4": {"r²SCAN": 1.911, "HSE06": 1.891, "PBEsol": 1.92, "RPBE": 1.948}}, "host_crystal": {"primitive_cell_Å": ["3.1839 0.0000 0.0000", "-1.5920 2.7574 0.0000", "0.0000 0.0000 5.1846"], "supercell_matrices": {"156 sites": [[3, -1, 1], [-2, -3, 2], [1, -2, -2]], "72 sites": [[-2, 1, 1], [2, -1, 1], [3, 3, 1]]}}, "run_times": ["r²SCAN relaxation, force constants and local modes, in VASP, in the small cell (73 atoms): 5,203 s on 16 vCPUs (AMD EPYC).", "r²SCAN relaxation, force constants and local modes, in VASP, with no result as it passed its time limit: 43,204 s on 32 vCPUs (AMD EPYC).", "r²SCAN relaxation, force constants and local modes, in VASP, in the main cell (157 atoms): 22,922 s on 60 vCPUs (Intel Xeon).", "r²SCAN relaxation and displacements, in VASP, in the small cell (73 atoms): 1,118 s on 16 vCPUs (AMD EPYC).", "HSE06 relaxation and displacements, in VASP, in the small cell (73 atoms): 4,817 s on 32 vCPUs (AMD EPYC).", "PBEsol relaxation and displacements, in VASP, in the small cell (73 atoms): 511 s on 16 vCPUs (AMD EPYC).", "RPBE relaxation and displacements, in VASP, in the small cell (73 atoms): 869 s on 16 vCPUs (AMD EPYC).", "r²SCAN single point at another spin, in VASP, in the small cell (73 atoms): 232 s on 16 vCPUs (AMD EPYC)."]}